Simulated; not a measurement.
{"formula": "SrLa2TeO7", "space_group": "P2_1/c", "property": "elastic stiffness", "method": {"name": "r²SCAN, from the stresses under strains of about 1% with the atoms relaxed, at 0 K", "program": "dft", "known_error": "In our tests of r²SCAN on semiconductors and insulators without moments, the bulk modulus was typically 6% from the measured one (167 crystals), and the shear modulus 4%, mostly too high (57)."}, "notes": ["The constants are the independent ones, in Voigt's notation, with x along a and y in the plane of a and b.", "The first three moduli are a polycrystal's, as Hill's means of Reuss's and Voigt's bounds, and they give the sound speeds and the Debye temperature. The hydrostatic bulk modulus is a single crystal's, in the limit of zero pressure. The minimum conductivity is Cahill's estimate of what vibrations alone would carry in the same solid fully disordered, at high temperature, and isn't the crystal's.", "An elastically stable crystal can still have unstable vibrations.", "The values leave out spin–orbit coupling.", "The remaining notes are on the crystal's structure and ground state.", "The gap in r²SCAN is typically 20 to 30% too narrow, by our tests."], "structure": {"cell": {"a": 8.896, "b": 5.767, "c": 12.8, "beta": 105.25}, "sites": [["Sr", "4e", 0.0079, 0.0266, 0.3626], ["La", "4e", 0.298, 0.5191, 0.4203], ["La", "4e", 0.4319, 0.0084, 0.6303], ["Te", "4e", 0.2131, 0.0395, 0.1655], ["O", "4e", 0.002, 0.5387, 0.337], ["O", "4e", 0.1819, 0.2529, 0.5397], ["O", "4e", 0.1969, 0.7338, 0.5753], ["O", "4e", 0.2403, 0.1735, 0.7475], ["O", "4e", 0.2587, 0.6327, 0.8003], ["O", "4e", 0.435, 0.0455, 0.1778], ["O", "4e", 0.4929, 0.24, 0.4907]], "relaxed_in": "r²SCAN", "starting_structure": "a guess, made by putting other elements into another crystal's structure, and relaxing or resizing it with learned potentials"}, "values": {"bulk_modulus_GPa": 101, "shear_modulus_GPa": 54.2, "young_modulus_GPa": 138, "poisson_ratio": 0.27, "elastically_stable": true, "elastic_constants_GPa": {"C11": 152, "C12": 71.3, "C13": 73.8, "C22": 170, "C23": 61.2, "C33": 176, "C44": 48.5, "C55": 64.9, "C66": 67.0, "C15": -2.5, "C25": -5.5, "C35": -16.5, "C46": -7.1}, "density_g_per_cm3": 6.34, "hydrostatic_bulk_modulus_GPa": 100, "bulk_modulus_bounds_GPa": [100, 101], "shear_modulus_bounds_GPa": [52.9, 55.5], "universal_anisotropy_index": 0.25, "bulk_over_shear_modulus": 1.86, "young_moduli_along_x_y_z_GPa": [107, 131, 131], "linear_compressibilities_along_x_y_z_per_TPa": [3.5, 3.31, 3.18], "longitudinal_sound_speed_km_per_s": 5.22, "transverse_sound_speed_km_per_s": 2.92, "mean_sound_speed_km_per_s": 3.25, "debye_temperature_K": 398, "minimum_lattice_thermal_conductivity_W_per_m_K": 1.0}, "ground_state": {"method": "r²SCAN", "program": "dft", "energy_above_hull_meV_per_atom": 0, "magnetic_order": "none"}, "run_times": {"this_property": ["r²SCAN relaxation in a fixed cell for the elastic constants, 9 runs (44 atoms, 36 k-points): from 29 s (5 steps) to 90 s (6 steps) on 16 vCPUs, summing to 7.4 min."]}}